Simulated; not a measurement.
{"property": "nucleation of a metal on a surface: a small cluster", "metal": "Ru", "atoms": 2, "substrate": "Si(100)-(2×1), with one NH₂ and one H on each dimer, and every NH₂ on the same side of the row", "series": ["Ru clusters on Si(100)-(2×1), with one NH₂ and one H on each dimer, and every NH₂ on the same side of the row, by the number of atoms", "Clusters of 2 atoms on Si(100)-(2×1), with one NH₂ and one H on each dimer, and every NH₂ on the same side of the row, by the metal", "Clusters of 2 Ru atoms, by the substrate"], "slab": "The slab was cut from the bulk crystal, with 7 atomic layers and an H-capped back. The lowest 2 layers and their H are held. The top's arrangement is the lowest in DFT of several that annealing with the learned potential PET-MAD-S proposed. Its cell has 88 atoms.", "method": "Plane-wave PAW DFT, with a dipole correction, a 2×2 k-mesh shifted off Γ and 0.03 eV of Gaussian smearing, from which the energies are extrapolated to none. r²SCAN+rVV10 (cutoff 510 eV) chose the structures. PBEsol (510 eV) and rev-vdW-DF2 (510 eV) relaxed those again wherever they give a value, with no wider search. All are on r²SCAN+rVV10's lattice. HSE06+D3(BJ) (510 eV) gives single points on r²SCAN+rVV10's structures. In the DFT code each final energy had a search for lower electronic states with collinear spins, which doesn't try every magnetic order. There is no spin–orbit, zero-point or thermal term, and no vibrations were calculated. The free atom is in each method's lowest state, which needn't be the real atom's.", "search": "The learned potentials PET-MAD-S v1.6.0 and PET-OMat-S v1.0.0 (with D3) and a third one relaxed 430 random, grown and altered starts, and any that split or came within 4.3 Å of its periodic image was dropped. r²SCAN+rVV10 at 450 eV on a 1×1 k-mesh shifted off Γ began to relax 8 of their low structures, and went on with 3, of which 1 had the full settings. A potential also chose some of the relaxations' steps, but every structure here ends on DFT's own forces (at most 0.06 eV/Å, or 0.08 in the other relaxed methods).", "definitions": "On the learned potentials most of this metal's clusters break bonds of this surface, so flat and heaped ones aren't compared. The energies are of the lowest structure that was met by relaxing clusters onto the surface, and include any reaction, so the binding against free atoms is only a lower bound. A positive binding is a gain.", "known_errors": "This method missed our own marks against measurements. In r²SCAN+rVV10, dimers' binding on metals had a median error of 47% (0.09 eV; always guessing the measured median gives 34%), too strong in 6 of 14, with the right sign in 10 of 11 changes over 0.1 eV. Lone atoms' binding, nearly all on metals, had a median error of 26% (0.53 eV; always guessing the measured median gives 15%), too strong in 21 of 26, with the right sign in 48 of 62 changes over 0.1 eV. Whether the flat cluster of six is the lower gave the observed wetting in 50 of 59 pairs, and wrongly said 'wets' in 9 and 'does not wet' in 0, while guessing that metals alone are wetted gets 50. No nitride, silica or passivated face was among these. A search of twice the effort from another seed, on 5 random pairs of this sort, ended over 0.1 eV lower for 3 of 10 structures and as much higher for 1 (by at most 0.6 eV, or 4% of that one's binding against free atoms).", "doubts": ["Some of these results are doubtful; see the notes after them."], "energies_eV": {"energy per atom over the bulk metal": {"r²SCAN+rVV10": 1.6, "PBEsol": 1.41, "rev-vdW-DF2": 1.63}, "binding per atom, against free atoms": {"r²SCAN+rVV10": 5.07, "PBEsol": 6.36, "rev-vdW-DF2": 5.53, "HSE06+D3(BJ)": 4.59}}, "structures_in_r²SCAN+rVV10": {"surface_cell_ang": [[10.87, 0.0], [0.0, 10.87]], "lowest": {"shape": "a line", "distances_between_neighbours_ang": [3.01], "each_atom's_nearest_in_the_slab_ang": ["Si 2.18, N 2.25, Si 2.33, Si 2.42", "Si 2.25, Si 2.26, Si 2.41, Si 2.44, Si 2.50, Si 2.52"], "heights_over_the_clean_slab's_highest_atom_but_H_ang": [-0.94, -1.79], "slab_bonds_parted": {"Si–Si": 3}, "largest_move_of_a_slab_atom_but_H_ang": 2.16, "atoms'_Hirshfeld_moments_muB": [0.0, 0.0], "moment_of_the_cell_muB": 0.0, "highest_filled_and_lowest_empty_level_on_the_mesh_from_the_vacuum_eV": [-3.51, -3.08], "binding_within_the_cluster_lifted_off_and_frozen_eV": 1.32, "binding_of_that_frozen_cluster_to_the_slab_eV": 8.83, "distance_to_its_periodic_image_ang": 8.7, "atoms_from_its_middle_ang": ["Ru 0.84 1.18 0.42", "Ru -0.84 -1.18 -0.42"], "nearest_slab_atoms_ang": ["Si -1.25 0.68 0.80", "N 1.62 3.14 1.20", "Si -2.42 -0.33 -1.78", "Si 0.64 2.39 -1.56", "Si -3.08 -2.00 -0.09", "Si 1.65 -1.02 -0.20", "Si 0.67 -2.79 -1.46", "Si -1.22 -3.66 -0.19", "Si -0.73 -1.45 -2.96", "H 0.84 3.76 1.41", "Si 2.42 3.35 -0.42", "H 2.21 3.09 2.02", "H 2.32 -1.62 1.01", "Si 3.28 -0.04 -1.56"]}}, "states_in_HSE06+D3(BJ)": {"lowest": {"moment_of_the_cell_muB": 0.0, "highest_filled_and_lowest_empty_level_on_the_mesh_from_the_vacuum_eV": [-3.72, -2.89]}, "clean slab": {"band_edges_from_the_vacuum_on_a_2x2_mesh_through_Gamma_eV": [-4.75, -3.05]}}, "lone_adatom": {"in_r²SCAN+rVV10": {"each_atom's_nearest_in_the_slab_ang": ["Si 2.18, Si 2.31, Si 2.32, Si 2.34, Si 2.44"], "heights_over_the_clean_slab's_highest_atom_but_H_ang": [-2.0], "slab_bonds_parted": {"Si–Si": 2}, "largest_move_of_a_slab_atom_but_H_ang": 0.69, "bader_charge_e": -1.49, "atoms'_Hirshfeld_moments_muB": [0.0], "moment_of_the_cell_muB": 0.0, "highest_filled_and_lowest_empty_level_on_the_mesh_from_the_vacuum_eV": [-4.02, -3.33]}}, "free_atom's_unpaired_electrons": {"r²SCAN+rVV10": 4.0, "PBEsol": 4.0, "rev-vdW-DF2": 4.0, "HSE06+D3(BJ)": 4.0}, "bulk_metal_cohesive_energy_eV": {"r²SCAN+rVV10": 6.67, "PBEsol": 7.77, "rev-vdW-DF2": 7.16}, "clean_slab_in_r²SCAN+rVV10": {"band_edges_from_the_vacuum_on_a_2x2_mesh_through_Gamma_eV": [-4.46, -3.2]}, "notes_on_the_results": {"doubts": ["Under the lone adatom, a slab atom over 4.5 Å away moved by 2.1 Å, so its energy may include a change of the surface itself.", "The lone adatom lies 2.0 Å below the slab's highest atom but H, and so in the surface or a hollow of it.", "An atom of the lowest cluster lies 1.8 Å below the slab's highest atom but H, and so in the surface or a hollow of it.", "Where a surface reacts, a wider search often finds a lower lone adatom, and this one has had none. So no binding of a lone adatom, or against one, is given.", "On the learned potentials, bonds of the slab parted under 100% of the clusters of four that were let down on it. Such structures are many, so a lower one may well have been missed, for the lone adatom too.", "The program questioned the state or energy of the lowest cluster in HSE06+D3(BJ) (dispersion_reference_change)."]}, "run_times": ["relaxations with a learned potential, and not DFT, 3 runs (89 to 90 atoms): 10 to 12 s each on one shared H100.", "search for a cluster's structures on the learned potential PET-MAD-S v1.6.0, 2 runs (89 to 90 atoms): 616 to 1,256 s each on 8 vCPUs (AMD EPYC).", "search for a cluster's structures on the learned potential PET-OMat-S v1.0.0, 2 runs (89 to 90 atoms): 554 to 1,003 s each on 8 vCPUs (AMD EPYC).", "r²SCAN+rVV10 points of a first look at a cluster, in the DFT code, 11 runs (89 to 90 atoms): 116 to 306 s each on 8 vCPUs (AMD EPYC 9755, Intel Xeon).", "r²SCAN+rVV10 points of a first look at a cluster (first steps chosen on PET-MAD-S v1.6.0, corrected to them), in the DFT code, 2 runs (89 to 90 atoms): 362 to 382 s each on 8 vCPUs (AMD EPYC 9755, Intel Xeon).", "r²SCAN+rVV10 points of a first look at a cluster (first steps chosen on PET-OMat-S v1.0.0, corrected to them), in the DFT code, 3 runs (89 to 90 atoms): 232 to 267 s each on 8 vCPUs (AMD EPYC 9755, Intel Xeon).", "r²SCAN+rVV10 points that relax a cluster (first steps chosen on PET-OMat-S v1.0.0, corrected to them), in the DFT code, 2 runs (90 atoms): 191 to 405 s each on 8 vCPUs (Intel Xeon).", "r²SCAN+rVV10 points that relax a cluster (first steps chosen on PET-MAD-S v1.6.0, corrected to them), in the DFT code (90 atoms): 77 s on 8 vCPUs (Intel Xeon).", "r²SCAN+rVV10 points that relax a cluster, with the search for lower states (first steps chosen on PET-MAD-S v1.6.0, corrected to them), in the DFT code (90 atoms): 211 s on 16 vCPUs (AMD EPYC).", "PBEsol points that relax a cluster, with the search for lower states (first steps chosen on PET-MAD-S v1.6.0, corrected to them), in the DFT code (90 atoms): 257 s on 16 vCPUs (Intel Xeon).", "rev-vdW-DF2 points that relax a cluster, with the search for lower states (first steps chosen on PET-MAD-S v1.6.0, corrected to them), in the DFT code (90 atoms): 191 s on 16 vCPUs (Intel Xeon).", "HSE06+D3(BJ) single point of a cluster on its slab, with the search for lower states, in the DFT code, 2 runs (89 to 90 atoms): 696 to 2,119 s each on 32 vCPUs (AMD EPYC 9755, Intel Xeon).", "r²SCAN+rVV10 single points of a cluster lifted off its slab, with the search for lower states, in the DFT code (2 atoms): 340 s on 8 vCPUs (AMD EPYC 9755).", "r²SCAN+rVV10 relaxation of a clean slab (88 atoms): 155 s on 16 vCPUs (Intel Xeon 6975P-C).", "test of whether clusters break a slab's bonds, on the learned potential PET-MAD-S v1.6.0 (92 atoms): 391 s on 4 vCPUs (AMD EPYC).", "test of whether clusters break a slab's bonds, on the learned potential PET-OMat-S v1.0.0 (92 atoms): 307 s on 4 vCPUs (AMD EPYC).", "drawing of a cluster's random starts, 5 runs (89 to 91 atoms): 2 to 4 s each on 4 vCPUs (AMD EPYC).", "r²SCAN+rVV10 points that relax a cluster, in the DFT code (89 atoms): 50 s on 8 vCPUs (Intel Xeon).", "r²SCAN+rVV10 points that relax a cluster, with the search for lower states, in the DFT code (89 atoms): 135 s on 16 vCPUs (AMD EPYC).", "PBEsol relaxation of a clean slab, 2 runs (88 atoms): 48 to 121 s each on 16 vCPUs (AMD EPYC 9755, Intel Xeon).", "PBEsol points that relax a cluster, with the search for lower states, in the DFT code (89 atoms): 90 s on 16 vCPUs (AMD EPYC).", "rev-vdW-DF2 relaxation of a clean slab, 2 runs (88 atoms): 74 to 239 s each on 16 vCPUs (AMD EPYC, AMD EPYC 9755).", "rev-vdW-DF2 points that relax a cluster, with the search for lower states, in the DFT code (89 atoms): 129 s on 16 vCPUs (Intel Xeon 6975P-C).", "r²SCAN+rVV10 single point of a clean slab, with the search for lower states, in the DFT code (88 atoms): 118 s on 16 vCPUs (Intel Xeon).", "r²SCAN+rVV10 states of a free atom in the DFT code (1 atoms): 43 s on 8 vCPUs (AMD EPYC).", "r²SCAN+rVV10 relaxation of a bulk metal in the DFT code (2 atoms): 17 s on 8 vCPUs (AMD EPYC).", "r²SCAN+rVV10 single point of a clean slab, for its band edges, in the DFT code (88 atoms): 7 s on 32 vCPUs (AMD EPYC).", "PBEsol single point of a clean slab, with the search for lower states, in the DFT code (88 atoms): 71 s on 16 vCPUs (Intel Xeon).", "PBEsol states of a free atom in the DFT code (1 atoms): 14 s on 8 vCPUs (AMD EPYC).", "PBEsol relaxation of a bulk metal in the DFT code (2 atoms): 10 s on 8 vCPUs (AMD EPYC).", "rev-vdW-DF2 single point of a clean slab, with the search for lower states, in the DFT code (88 atoms): 260 s on 16 vCPUs (Intel Xeon).", "rev-vdW-DF2 states of a free atom in the DFT code (1 atoms): 30 s on 8 vCPUs (AMD EPYC).", "rev-vdW-DF2 relaxation of a bulk metal in the DFT code (2 atoms): 11 s on 8 vCPUs (AMD EPYC).", "HSE06+D3(BJ) single point of a clean slab, with the search for lower states, in the DFT code (88 atoms): 772 s on 32 vCPUs (AMD EPYC 9755).", "HSE06+D3(BJ) states of a free atom in the DFT code (1 atoms): 48 s on 8 vCPUs (AMD EPYC).", "HSE06+D3(BJ) single point of a clean slab, for its band edges, in the DFT code (88 atoms): 43 s on 32 vCPUs (AMD EPYC 9755)."]}